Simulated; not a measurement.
{"film": "amorphous Ga–Zn oxide (Ga:Zn = 1:1)", "defect": "one added Cl", "series": "Added Cl atoms in amorphous Ga–Zn oxide (Ga:Zn = 1:1), from site to site", "method": "Plane-wave PAW DFT in our DFT code, at the one k-point (¼, ¼, ¼) and at the film's own fixed lattice. r²SCAN found the structures, with the middle of a smooth cutoff at 330 eV in the searches and then at 540 eV. HSE06, DD-PBE0 and HISS are single points at those structures, at 510 eV. DD-PBE0 has 1/ε∞ = 0.306 of exact exchange, by the film's calculated ε∞, and HISS is a double range-separated hybrid. An even number of electrons was relaxed without spin, and then tested for a lower magnetic state in r²SCAN, but not in the hybrids. \"HSE06, relaxed\" is no single point, but has each structure converged again in HSE06. At each charge DFT relaxed starting structures about the site. Where a first round of those gave a form of the wanted sort, with an even number of electrons, a learned potential proposed more. The lowest form of that sort was taken, which needn't be the lowest in the cell. Where hops were searched, it then settled, step by step, into any lower minimum that it reaches with its charge kept, either over less than 0.2 eV or, if that minimum is no hop away, by a way no higher than its lowest hop. The film wasn't annealed about it. Only the ion Cl⁻ was searched, between the film's atoms or in the place of an O that it pushes out. The first starts lay within about 3.5 Å of the chosen O, and were followed wherever they relaxed to. A hop moves the defect by over 1.5 Å, or changes which anions are bonded to each other. It keeps its charge all the way, and in r²SCAN has a barrier back of at least 0.15 eV. Ways on which the charge leaves for a band weren't aimed at, and don't count. A move of under 2.5 Å counts only if the ion both loses a metal and gains one. Changing places with an O was hardly searched. A hop may only cross the void that it's in, and leaving that can take several times as much, so the lowest doesn't show how mobile it is. A hop's barrier is r²SCAN's highest saddle over the start, with no zero-point energy or correction for images. Where it has several, those within 0.1 eV of that one were tested too, and some lower ones, as where its prefactor is large. Its rate adds the waiting time over any of them that lengthens the wait by a quarter or more in some method. An untested one may still be the slowest. A rate is along that one way, and counts no time in any minimum but the start. A hop's end may fall further. A single hop may be undone, so these aren't the activation energies of diffusion. Climbing-image nudged elastic bands (NEBs) ran towards the likeliest neighbouring minima. A saddle was sought at each hump, and any that converged was relaxed down both sides, until saddles, or NEBs with no hump, joined the two ends, or a few rounds had run. The lowest hops found are given, with each sort of end in turn. Rates are from harmonic transition-state theory with quantum modes and no thermal expansion, times Skodje and Truhlar's tunnelling factor for a parabolic barrier. A prefactor is one saddle's rate divided by exp(−barrier/kT), so it includes the zero-point energy, which the barrier leaves out. Every method's rate has r²SCAN's prefactor, in which any other mode within 15 cm⁻¹ of zero counts as 15. The modes are the whole cell's, at the lower cutoff. Structures and charges are r²SCAN's. A way that was still unjoined after a few rounds of NEBs was dropped, unless those put it under every joined hop, in which case more were run. In, Ga and Zn count as bonded to O, F or N within 2.65, 2.35 and 2.5 Å, and to Cl within 0.35 more. Two anions are bonded within 2.1 Å, or 2.3 with Cl. A metal's count of O leaves out an added O₂. Its bond to O is broken or made if it passes that length by 0.15 Å on both sides.", "film's_making": "The film is modelled by 8 cubic, periodic and stoichiometric cells of 162 atoms, with no surface and no hydrogen of their own. A learned potential cooled each from a melt, at 10 K/ps from 1,900 to 700 K, at no pressure. r²SCAN relaxed the cells to zero pressure, though a cube keeps a shear stress of about 1 GPa, and aged them: it put a vacancy (neutral, and +2) or a proton at each O, or a hydride beside each metal atom, relaxed, undid that and relaxed again, and kept any form that was over 0.04 eV lower with no O–O or metal–metal bond. A wider search can still find lower ones. A sputtered or ALD film isn't made so, and its structure may differ.", "known_errors": "At 14 sites of seven such defects in two compositions, r²SCAN's search was repeated with about twice the starts and paths. Two, of F and Cl in an O's place, found lower starts and hadn't ended. Of the others' 14 lowest barriers, eight stayed within 0.05 eV, and six fell, by 3 to 23%, so a lower hop is often missed. Converged again in cells four times as large, in r²SCAN at the lower cutoff, 13 barriers moved by 0.06 eV (root mean square; 4% of their mean), and one of them by about 20%. Another, which moves 26 atoms, didn't converge there. At the same structures, 94 r²SCAN barriers, none of them O₂'s, differed in VASP by 0.05 eV (root mean square; 4% of their mean), and the oxide ion's by 9%. Against the RPA at the same structures, 131 barriers of F, Cl, N₂ and the oxide ion differed by 8% in r²SCAN, 4% in HSE06, 5% in DD-PBE0 and 14% in HISS (root mean squares, over their mean of 1.3 eV). These defects' prefactors weren't tested, and nor was the harmonic approximation.", "lab_check": "We know of no measured barrier or rate that is surely this defect's, so these values are unchecked.", "cell": {"atoms": "Ga36 Zn36 O90", "side_Å": 12.7, "film's_density_g/cm³": 5.17}, "site": "cell 5, site 101, an O that was chosen at random, apart from its cell's others", "charges": [{"charge": "−1", "start": {"it_is": "a chloride ion", "its_anions": [{"atom": "Cl", "its_metals_(and_how_many_O_each_has)": "Zn at 2.34 Å (2 O), Zn at 2.34 Å (4 O)", "Bader_charge_e": -0.67}]}, "search": "21 relaxations at neighbouring places, 22 NEBs and 20 saddles, some of which may be the same", "hops": [{"hop": "Cl moves to another place", "its_move_Å": 3.0, "its_metals": {"kept": "Zn", "lost": "Zn", "gained": "Zn3"}, "saddles_on_the_way": 2, "film's_change": {"furthest_move": "Cl by 3.00 Å", "move_over_0.5_Å": "1 Cl, 1 Zn and 5 O", "bonds_broken": "3 Zn–O", "bonds_made": "3 Zn–O"}, "saddle": {"its_unstable_mode_moves_most": "Cl", "its_anions": [{"atom": "Cl", "its_metals_(and_how_many_O_each_has)": "Zn at 2.44 Å (4 O), Zn at 2.44 Å (4 O), Zn at 2.58 Å (4 O)", "Bader_charge_e": -0.68}], "atoms_within_3.5_Å_of_the_moving_Cl_xyz": "Cl 0.00 0.00 0.00; Zn 2.24 0.93 -0.22; Zn -1.03 -2.09 0.72; Zn -0.65 0.40 2.46; O 1.16 2.16 0.95; O -2.41 -1.40 -0.45; Ga -2.82 0.33 -0.02; O 0.47 -2.91 -0.22; O 2.78 -0.88 -0.85; O -2.37 1.92 -0.79; O -2.54 0.53 1.79; Zn 2.16 -2.33 0.33; O -0.89 -1.62 2.65", "imaginary_wavenumber_cm⁻¹": 72}, "end": {"it_is": "a chloride ion", "its_anions": [{"atom": "Cl", "its_metals_(and_how_many_O_each_has)": "Zn at 2.34 Å (4 O), Zn at 2.39 Å (3 O), Zn at 2.43 Å (4 O), Zn at 2.61 Å (4 O)", "Bader_charge_e": -0.66}]}, "end_over_the_start_eV": {"r²SCAN": 0.65, "HSE06": 0.66, "DD-PBE0": 0.66, "HISS": 0.71, "HSE06, relaxed": 0.66}, "barrier_eV": {"r²SCAN": 0.85, "HSE06": 0.83, "DD-PBE0": 0.82, "HISS": 0.83, "HSE06, relaxed": 0.84}, "barrier's_range_across_methods": {"eV": 0.03, "percent_of_their_mean": 3}, "repeats": [{"method": "Exact exchange with RPA correlation in our DFT code, on r²SCAN's orbitals, with a screening cutoff of 200 eV and at the same k-point and structures. The program warns of so coarse a mesh, but in one InGaZnO₄ cell a 2×2×2 one moved a level and two barriers of vacancies or H by under 0.01 eV (about 1% of a barrier).", "barrier_eV": 0.82}], "zero-point_change_eV": 0.0, "rates": {"100 °C": {"prefactor_THz": 3.2, "log10_of_the_rate_per_second": {"r²SCAN": 1.1, "HSE06": 1.3, "DD-PBE0": 1.5, "HISS": 1.3, "HSE06, relaxed": 1.2}, "range_in_decades": 0.4}, "250 °C": {"prefactor_THz": 3.2, "log10_of_the_rate_per_second": {"r²SCAN": 4.4, "HSE06": 4.5, "DD-PBE0": 4.6, "HISS": 4.5, "HSE06, relaxed": 4.5}, "range_in_decades": 0.3}, "400 °C": {"prefactor_THz": 3.3, "log10_of_the_rate_per_second": {"r²SCAN": 6.2, "HSE06": 6.3, "DD-PBE0": 6.4, "HISS": 6.3, "HSE06, relaxed": 6.3}, "range_in_decades": 0.2}}}, {"hop": "Cl moves to another place", "its_move_Å": 4.49, "its_metals": {"kept": "Zn", "lost": "Zn", "gained": "GaZn"}, "saddles_on_the_way": 4, "film's_change": {"furthest_move": "Cl by 4.49 Å", "move_over_0.5_Å": "1 Cl, 8 O, 3 Zn and 1 Ga", "bonds_broken": "2 Zn–O", "bonds_made": "1 Ga–O and 4 Zn–O"}, "saddle": {"its_unstable_mode_moves_most": "Cl", "its_anions": [{"atom": "Cl", "its_metals_(and_how_many_O_each_has)": "Ga at 2.29 Å (4 O), Zn at 2.35 Å (3 O), Zn at 2.39 Å (3 O)", "Bader_charge_e": -0.63}], "atoms_within_3.5_Å_of_the_moving_Cl_xyz": "Cl 0.00 0.00 0.00; Ga -0.99 0.46 -2.01; Zn -0.39 0.33 2.30; Zn 1.04 -2.05 0.67; O 0.53 -0.41 -2.57; O 1.00 -0.98 2.33; O -0.97 2.10 1.60; O -2.38 1.37 -1.04; O 2.54 -1.83 -0.46; O -2.45 -1.84 1.17; O 0.21 3.21 -1.18; Ga -2.21 2.65 0.28", "imaginary_wavenumber_cm⁻¹": 56}, "end": {"it_is": "a chloride ion", "its_anions": [{"atom": "Cl", "its_metals_(and_how_many_O_each_has)": "Zn at 2.37 Å (3 O), Zn at 2.46 Å (3 O), Ga at 2.52 Å (4 O)", "Bader_charge_e": -0.68}]}, "end_over_the_start_eV": {"r²SCAN": 0.51, "HSE06": 0.45, "DD-PBE0": 0.4, "HISS": 0.4, "HSE06, relaxed": 0.45}, "barrier_eV": {"r²SCAN": 0.94, "HSE06": 0.9, "DD-PBE0": 0.88, "HSE06, relaxed": 0.9}, "barrier's_range_across_methods": {"eV": 0.07, "percent_of_their_mean": 7}, "zero-point_change_eV": 0.02, "other_saddles_that_slow_it": [{"over_r²SCAN's_highest_eV": {"r²SCAN": -0.07, "HSE06": 0.0, "DD-PBE0": 0.05, "HISS": 0.12}, "imaginary_wavenumber_cm⁻¹": 39, "zero-point_change_eV": -0.03, "prefactor_THz": {"100 °C": 25.0, "250 °C": 22.0, "400 °C": 20.0}}], "rates": {"100 °C": {"prefactor_THz": 1.8, "log10_of_the_rate_per_second": {"r²SCAN": -0.5, "HSE06": 0.1, "DD-PBE0": 0.3, "HISS": -0.9, "HSE06, relaxed": 0.1}, "range_in_decades": 1.2}, "250 °C": {"prefactor_THz": 1.9, "log10_of_the_rate_per_second": {"r²SCAN": 3.2, "HSE06": 3.6, "DD-PBE0": 3.7, "HISS": 3.0, "HSE06, relaxed": 3.6}, "range_in_decades": 0.8}, "400 °C": {"prefactor_THz": 2.0, "log10_of_the_rate_per_second": {"r²SCAN": 5.2, "HSE06": 5.6, "DD-PBE0": 5.6, "HISS": 5.1, "HSE06, relaxed": 5.5}, "range_in_decades": 0.6}}, "notes": ["Its rates count the other saddle given too, while the barrier and the prefactor beside them are those of r²SCAN's highest alone. A height over it is from single points at both saddles, as the search left them, with spin tested only at a narrow gap. Relaxed HSE06 takes HSE06's.", "Much of the cell rearranges on the way, so its barrier and prefactor may depend strongly on the cell's size."]}], "barriers_of_the_other_hops_that_were_found,_in_r²SCAN_at_the_lower_cutoff_eV": [1.47, 2.06, 2.63]}], "note_on_the_runs": "A run of rough relaxations has up to four, with the time of all and the steps of the longest.", "run_times": ["rough r²SCAN relaxations of a search, in our DFT code, 6 runs (163 atoms): 311 to 683 s each on 4 vCPUs (AMD EPYC, Intel Xeon).", "rough r²SCAN bands, with their saddles and descents, in our DFT code, 22 runs (163 atoms): 221 to 2,211 s each on 4 vCPUs (AMD EPYC, Intel Xeon).", "r²SCAN saddle search and single point, in our DFT code, 2 runs (163 atoms): 552 to 638 s each on 8 vCPUs (Intel Xeon).", "single points in HSE06, DD-PBE0, HISS, with the search for lower states, in our DFT code, 4 runs (163 atoms): 38 to 42 s each on one H100.", "HSE06 saddle search and single point, in our DFT code, 2 runs (163 atoms): 23 s each on one H100.", "r²SCAN relaxation and single point, in our DFT code, 2 runs (163 atoms): 156 to 194 s each on 8 vCPUs (AMD EPYC).", "HSE06 relaxation and single point, in our DFT code, 2 runs (163 atoms): 22 to 23 s each on one H100.", "the whole cell's rough r²SCAN force constants, by finite differences, in our DFT code, 4 runs (163 atoms): 155 to 163 s each on one H100.", "single point with r²SCAN, then the RPA, in our DFT code, 2 runs (163 atoms): 78 to 82 s each on one H100.", "single points in r²SCAN, HSE06, DD-PBE0, HISS, with the search for lower states, in our DFT code, 2 runs (163 atoms): 42 to 44 s each on one H100."]}